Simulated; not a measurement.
{"property": "how strain changes a point defect's energies", "host": "monoclinic HfO2", "formula": "HfO2", "defect": "Na on a site of Hf", "symbol": "Na_Hf", "method": "Plane-wave PAW DFT, in a supercell of 144 sites with one k-point away from Γ, Gaussian smearing of 0.01 eV and no symmetry, at 0 K and without vibrations, dispersion or spin–orbit coupling. Each charge starts from its own lowest site, structure and spin, which a search of many sites, rebonded shapes and random moves had found in r²SCAN and HSE06, without strain. HSE06 relaxed the atoms to 0.005 eV/Å without strain, and to 0.01 at each strain of the series. DD-r²SCAN and r²SCAN each moved the atoms again, without strain. Each method has its own lattice and elastic constants, and its cutoff's middle is 510 eV in HSE06, 570 eV in DD-r²SCAN and 570 eV in r²SCAN. DD-r²SCAN is a dielectric-dependent global hybrid on r²SCAN, whose 22.0% of exact exchange is the inverse of r²SCAN's optical permittivity. Each relaxed cell was searched for lower electronic states. A strained one starts from the unstrained structure and magnetic order, so another form may come lower under strain. Dipoles come from the stress less the perfect supercell's, averaged over the defect's own symmetry. Charged formation energies have Kumagai and Oba's correction, with r²SCAN's static permittivity and its slope in the strain. Their dipoles take the band edge's own slope, in place of the program's estimated offset.", "known_error": "Against measurements, and as a share of their mean size, HSE06 missed the volumes of 12 dopants in Si, Ge, GaAs and diamond by 20% on average, the pressure shifts of 16 levels in Si, Ge, GaAs and InP by 19%, and the traceless dipoles of 6 defects in Si and diamond by 26%, with every clear sign right. Most of those levels' shifts are largely the band's own. No other host was checked, and so no oxide or nitride.", "definitions": "Strain and stress are positive in tension. The conventional cell's a lies along x and its b in the plane of x and y, and tensors are listed as xx, yy, zz, yz, xz and xy. The elastic dipole is minus the formation energy's slope in the strain, with the atoms' chemical potentials fixed. The relaxation volume is that energy's slope in the pressure, where 1 Å³ is 6.24 meV/GPa. It's the crystal's change of volume at a fixed number of sites. An atom's listed neighbours are only its nearest, and may leave out bonds that are over about a tenth longer. A charged defect's values depend on where its electrons go, and have the Fermi level tied to the valence band's top unless they name the conduction band. Where a strain splits either edge, dipoles and slopes take its mean, while the series takes the highest valence state and the lowest conduction one. Under biaxial strain the crystal is a film on the named plane with a free face, and under uniaxial stress a bar along the named direction with free sides, both by linear elasticity. The values hold only for the printed form and its copies under the host's symmetry. Any form on an unlike site or along an unlike bond wasn't strained, though it can lie close in energy and have slopes of the other sign.", "notes": ["By the search it can also take the charge -1, 0, +1 and +2, at which it wasn't strained."], "host_crystal": {"space_group": "P2_1/c", "a_b_c_Å": {"HSE06": [5.127, 5.174, 5.302], "DD-r²SCAN": [5.102, 5.164, 5.274], "r²SCAN": [5.113, 5.182, 5.295]}, "β_in_HSE06_degrees": 99.6, "volume_per_atom_Å3": {"HSE06": 11.56, "DD-r²SCAN": 11.42, "r²SCAN": 11.53}, "bulk_modulus_GPa": {"HSE06": 209, "DD-r²SCAN": 202, "r²SCAN": 195}, "elastic_constants_in_HSE06_GPa": {"C11": 358, "C12": 180, "C13": 107, "C15": 45, "C22": 421, "C23": 174, "C25": -9, "C33": 305, "C35": 2, "C44": 97, "C46": -11, "C55": 101, "C66": 141}, "band_gap_eV": {"HSE06": 5.72, "DD-r²SCAN": 6.59, "r²SCAN": 4.59}, "gap_under_pressure_meV_per_GPa": {"HSE06": 0.4, "DD-r²SCAN": 7.8, "r²SCAN": 5.4}, "dipole_to_add_per_unit_charge_for_the_conduction_band_in_HSE06_eV": [0.9, 1.7, -2.1, 0.0, -2.7, 0.0]}, "states": [{"charge": -3, "net_spin_μB": 0, "structure_in_HSE06": {"point_group_within_0.1_Å": "1", "in_words": "One Na has 7 O at 2.19 to 2.46 Å, and lies on a site of Hf, which in the perfect crystal has 7 neighbours at a mean 2.15 Å.", "nearest_atoms_Å": ["Na 0.00 0.00 0.00", "O 1.88 1.08 0.34", "O 1.21 -1.69 -0.75", "O -0.72 1.51 -1.54", "O 0.78 -0.75 2.08", "O -1.21 1.60 1.25", "O -1.72 -1.27 1.10", "O -1.23 -1.20 -1.75"]}, "Bader_charges_and_volumes_in_HSE06": "Na +0.87 e and 7.0 Å³; the perfect host's Hf +2.77 e and 9.8 Å³; the perfect host's O -1.39 e and 12.5 Å³", "elastic_dipole_eV": {"HSE06": [20.2, 9.0, 4.4, -0.3, -0.5, -1.3], "DD-r²SCAN": [21.1, 8.2, 6.8, -0.4, -0.9, -1.2], "r²SCAN": [20.0, 7.9, 5.9, -0.3, -0.6, -1.2]}, "relaxation_volume_Å3": {"HSE06": 8.8, "DD-r²SCAN": 10.4, "r²SCAN": 9.9}, "relaxation_volume_with_the_Fermi_level_at_the_conduction_band_Å3": {"HSE06": 8.6, "DD-r²SCAN": 6.6, "r²SCAN": 7.3}, "slopes_of_the_formation_energy": {"meV_per_%_of_biaxial_strain": {"(0 0 1)": {"HSE06": -253, "DD-r²SCAN": -231, "r²SCAN": -224}}, "meV_per_%_of_strain_under_uniaxial_stress": {"[1 0 0]": {"HSE06": -164, "DD-r²SCAN": -177, "r²SCAN": -166}}}}], "agreement_of_the_methods": "Each of the defect's volumes and slopes has 3 methods. Of the 4 that aren't close to zero, they agree on every sign, and their range is a median 13% of the largest size.", "series_in_HSE06": {"hydrostatic_pressure": {"volume_change_%": [-1.5, 0.0, 1.5], "pressure_GPa": [3.05, 0.0, -3.16], "band_gap_eV": [5.732, 5.718, 5.723], "charge_-3": {"change_in_formation_energy_meV": [190, 0, -162], "mean_distance_from_Na_to_its_6_nearest_O_Å": [2.282, 2.297, 2.315]}}, "biaxial_strain_on_(0 0 1)": {"strain_%": [-2.0, -1.0, 0.0, 1.0, 2.0], "stress_GPa": [-8.91, -4.41, 0.0, 4.24, 8.28], "volume_change_per_unit_strain": 1.08, "band_gap_eV": [5.882, 5.782, 5.718, 5.67, 5.63], "rise_of_the_valence_top_beyond_its_mean_slope_meV": [-37, -8, 0, -7, -28], "charge_-3": {"change_in_formation_energy_meV": [551, 263, 0, -246, -476], "mean_distance_from_Na_to_its_6_nearest_O_Å": [2.256, 2.276, 2.297, 2.318, 2.339]}}, "uniaxial_stress_along_[1 0 0]": {"strain_%": [-1.0, 0.0, 1.0], "stress_GPa": [-2.48, 0.0, 2.59], "volume_change_per_unit_strain": 0.49, "band_gap_eV": [5.737, 5.718, 5.7], "charge_-3": {"change_in_formation_energy_meV": [163, 0, -168], "mean_distance_from_Na_to_its_6_nearest_O_Å": [2.294, 2.297, 2.301]}}}, "run_times": ["HSE06 relaxation and search for lower states of the perfect supercell, in the DFT code (144 atoms): 42 s on one H200.", "HSE06 relaxation and search for lower states, in the DFT code (144 atoms): 47 s on one H200.", "HSE06 relaxations and searches for lower states under strain of the perfect supercell, in the DFT code, 2 runs (144 atoms): 76 to 92 s each on one H200.", "HSE06 relaxations and searches for lower states under strain of the perfect supercell, in the DFT code (144 atoms): 138 s on one H100.", "HSE06 relaxations and searches for lower states under strain, in the DFT code (144 atoms): 262 s on one H200.", "DD-r²SCAN relaxation and search for lower states of the perfect supercell, in the DFT code (144 atoms): 56 s on one H200.", "DD-r²SCAN relaxation and search for lower states, in the DFT code (144 atoms): 63 s on one H200.", "r²SCAN relaxation and search for lower states of the perfect supercell, in the DFT code (144 atoms): 178 s on 16 vCPUs (AMD EPYC).", "r²SCAN relaxation and search for lower states, in the DFT code (144 atoms): 269 s on 16 vCPUs (AMD EPYC)."]}